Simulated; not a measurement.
{"property": "wetting of a surface by a metal: the energies of its first pseudomorphic layers", "metal": "W", "substrate": "Pd(100)", "series": ["Whole layers on Pd(100), by the metal", "Whole layers of W, by the substrate"], "slab": "The slab was cut from the bulk crystal, and its lowest 2 atoms are held. Its cell has 9 atoms.", "method": "Plane-wave PAW DFT, with a dipole correction, a 17×17 k-mesh and 0.15 eV of Gaussian smearing, from which the energies are extrapolated to none. r²SCAN+rVV10 (cutoff 450 eV) chose the structures. PBEsol (420 eV), rev-vdW-DF2 (420 eV) and RPBE (420 eV) relaxed those again wherever they give a value, with no wider search. Each of these has its own lattice constant. In the DFT code each final energy had a search for lower electronic states with collinear spins, which doesn't try every magnetic order. There is no spin–orbit, zero-point or thermal term, and no vibrations were calculated. The free atom is in each method's lowest state, which needn't be the real atom's.", "search": "Each layer has one atom in the face's smallest cell. It was relaxed from each deep hollow of the best stack so far. Each method then relaxed the best again from a shifted start with no symmetry, while the other places may be saddles. The buried layer began as the first, with its atom and the substrate's top one swapped. The face's smallest cell allows nothing with a longer period, such as a slightly denser or looser layer, a dislocation, a ripple, or an alloy or antiferromagnetic order within a layer, any of which could lie lower. The clean face is unreconstructed too, which favours wetting where the real one reconstructs.", "definitions": "A layer's energy is the best stack's with it less the best without it, for each atom, over the unstrained bulk metal. If the first is negative, a whole layer is lower than large islands on this bare surface, so the metal wets it in equilibrium. If it's positive, this pseudomorphic layer alone doesn't wet.", "known_errors": "This method missed our own mark against measurements. In r²SCAN+rVV10 the first layer's sign gave the observed growth in 29 of 35 pairs, and wrongly said 'wets' in 1 and 'does not wet' in 5, while guessing that metals alone are wetted gets 29. Most of the latter misses are cobalt's. Real growth needn't be in equilibrium, and no nitride or carbide was among those pairs. On twelve of their own faces, metals' layers, which should be zero, were within 0.04 eV of it (about 1% of their cohesive energies). The smallest cell can hold a layer that isn't stable. Growing a stack layer by layer can miss a lower one. ", "doubts": ["Some of these results are doubtful; see the notes after them."], "layers'_energies_over_the_bulk_metal_eV": {"layer 1": {"r²SCAN+rVV10": 1.19, "PBEsol": 0.99, "rev-vdW-DF2": 1.03, "RPBE": 1.22}, "layer 2": {"r²SCAN+rVV10": 0.04, "PBEsol": 0.02, "rev-vdW-DF2": 0.01, "RPBE": 0.01}, "layer 3": {"r²SCAN+rVV10": 0.52, "PBEsol": 0.48, "rev-vdW-DF2": 0.48, "RPBE": 0.49}}, "agreement_on_the_sign": {"layer 1": "all 4 methods agree", "layer 2": "too close to tell, as a value is within 0.04 eV of zero", "layer 3": "all 4 methods agree"}, "first_layer's_change_of_the_surface_energy_J_per_m2": {"r²SCAN+rVV10": 2.52, "PBEsol": 2.12, "rev-vdW-DF2": 2.16, "RPBE": 2.47}, "first_layer's_binding_against_free_atoms_eV": {"r²SCAN+rVV10": 7.16, "PBEsol": 8.15, "rev-vdW-DF2": 7.7, "RPBE": 6.44}, "first_layer_buried_under_the_substrate's_top_layer_over_lying_on_it_eV": {"r²SCAN+rVV10": -1.44, "PBEsol": -1.47, "rev-vdW-DF2": -1.45, "RPBE": -1.54}, "free_atom's_unpaired_electrons": {"r²SCAN+rVV10": 6.0, "PBEsol": 6.0, "rev-vdW-DF2": 6.0, "RPBE": 6.0}, "bulk_metal_cohesive_energy_eV": {"r²SCAN+rVV10": 8.35, "PBEsol": 9.14, "rev-vdW-DF2": 8.73, "RPBE": 7.65}, "in_r²SCAN+rVV10": {"surface_cell_ang": [[2.751, 0.0], [0.0, 2.751]], "bulk_metal": "bcc, with a = 3.162 Å", "principal_strains_of_the_layers_percent": {"against its own bcc (100)": [-13.0, -13.0], "against fcc (100) at the same volume per atom": [-2.3, -2.3]}, "clean_slab": {"work_function_eV": 5.13}, "with 1 layer": {"neighbours_beneath_from_the_first_layer_up": ["4 Pd at 2.70 Å, and straight above Pd at a depth of 3.90 Å"], "bader_charges_from_the_first_layer_up_e": [0.37], "Hirshfeld_moments_from_the_first_layer_up_muB": [0.0], "top_layer's_d_band_centre_within_-10_to_8_eV_of_the_Fermi_level_eV": -0.08, "work_function_eV": 5.39, "atoms_ang": ["Pd 0.000 0.000 2.000", "Pd 1.376 1.376 3.945", "Pd 0.000 0.000 5.886", "Pd 1.376 1.376 7.842", "Pd 0.000 0.000 9.795", "Pd 1.376 1.376 11.742", "Pd 0.000 0.000 13.684", "Pd 1.376 1.376 15.645", "Pd 0.000 0.000 17.667", "W 1.376 1.376 19.544"]}, "with 2 layers": {"neighbours_beneath_from_the_first_layer_up": ["1 Pd at 2.69 Å, 2 Pd at 2.71 Å and 1 Pd at 2.74 Å, and straight above Pd at a depth of 3.92 Å", "1 W at 2.59 Å and 2 W at 2.93 Å"], "bader_charges_from_the_first_layer_up_e": [0.49, -0.07], "Hirshfeld_moments_from_the_first_layer_up_muB": [0.0, 0.0], "top_layer's_d_band_centre_within_-10_to_8_eV_of_the_Fermi_level_eV": -0.01, "work_function_eV": 4.91, "atoms_ang": ["Pd 0.000 0.000 2.000", "Pd 1.376 1.376 3.945", "Pd 0.000 0.000 5.886", "Pd 1.376 1.375 7.840", "Pd 0.000 -0.001 9.794", "Pd 1.376 1.375 11.740", "Pd 0.001 -0.002 13.686", "Pd 1.376 1.373 15.651", "Pd -0.003 -0.006 17.678", "W 1.344 1.341 19.572", "W 3.064 3.061 21.709"]}, "with 3 layers": {"neighbours_beneath_from_the_first_layer_up": ["3 Pd at 2.71 Å and 1 Pd at 2.72 Å, and straight above Pd at a depth of 3.92 Å", "1 W at 2.81 Å, 2 W at 2.93 Å and 1 W at 3.05 Å", "1 W at 2.63 Å and 2 W at 2.93 Å"], "bader_charges_from_the_first_layer_up_e": [0.38, 0.15, -0.1], "Hirshfeld_moments_from_the_first_layer_up_muB": [0.0, 0.0, 0.0], "top_layer's_d_band_centre_within_-10_to_8_eV_of_the_Fermi_level_eV": 0.0, "work_function_eV": 4.91, "atoms_ang": ["Pd 0.000 0.000 2.000", "Pd 1.376 1.376 3.945", "Pd -0.001 -0.001 5.885", "Pd 1.373 1.373 7.840", "Pd -0.003 -0.003 9.793", "Pd 1.371 1.371 11.739", "Pd -0.005 -0.005 13.684", "Pd 1.369 1.369 15.650", "Pd -0.005 -0.005 17.679", "W 1.368 1.368 19.569", "W 2.873 2.873 21.753", "W 4.549 4.549 23.902"]}, "with the buried layer": {"top_atoms_ang": ["Pd 0.000 0.000 13.697", "Pd 1.376 1.376 15.723", "W 0.000 0.000 17.624", "Pd 1.376 1.376 19.497"]}}, "notes_on_the_results": {"doubts": ["The program questioned the state or energy of the stack of 1 in RPBE (unconfirmed_state), the stack of 3 in RPBE (unconfirmed_state) and the clean slab in RPBE (unconfirmed_state).", "The clean slab is magnetic in r²SCAN+rVV10 and RPBE, which may be an artefact, and the energies there include whatever of that magnetism the metal quenches."]}, "run_times": ["r²SCAN+rVV10 relaxation of a bulk metal in the DFT code, 2 runs (1 atoms): 9 s each on 8 vCPUs (AMD EPYC).", "r²SCAN+rVV10 relaxation of a clean slab (9 atoms): 262 s on 16 vCPUs (AMD EPYC).", "r²SCAN+rVV10 relaxation of whole layers, with the search for lower states, in the DFT code, 8 runs (10 to 12 atoms): 179 to 658 s each on 8 vCPUs (AMD EPYC).", "r²SCAN+rVV10 relaxation of whole layers from a shifted start, with no symmetry, in the DFT code, 8 runs (10 to 12 atoms): 133 to 411 s each on 8 vCPUs (AMD EPYC).", "PBEsol relaxation of a bulk metal in the DFT code, 2 runs (1 atoms): 7 to 8 s each on 8 vCPUs (AMD EPYC).", "PBEsol relaxation of a clean slab (9 atoms): 21 s on 16 vCPUs (AMD EPYC).", "PBEsol relaxation of whole layers, with the search for lower states, in the DFT code, 4 runs (10 to 12 atoms): 98 to 284 s each on 8 vCPUs (AMD EPYC).", "PBEsol relaxation of whole layers from a shifted start, with no symmetry, in the DFT code, 4 runs (10 to 12 atoms): 43 to 123 s each on 8 vCPUs (AMD EPYC).", "rev-vdW-DF2 relaxation of a bulk metal in the DFT code, 2 runs (1 atoms): 9 to 12 s each on 8 vCPUs (AMD EPYC).", "rev-vdW-DF2 relaxation of a clean slab (9 atoms): 27 s on 16 vCPUs (AMD EPYC).", "rev-vdW-DF2 relaxation of whole layers, with the search for lower states, in the DFT code, 4 runs (10 to 12 atoms): 93 to 237 s each on 8 vCPUs (AMD EPYC).", "rev-vdW-DF2 relaxation of whole layers from a shifted start, with no symmetry, in the DFT code, 4 runs (10 to 12 atoms): 66 to 144 s each on 8 vCPUs (AMD EPYC).", "RPBE relaxation of a bulk metal in the DFT code, 2 runs (1 atoms): 7 to 12 s each on 8 vCPUs (AMD EPYC).", "RPBE relaxation of a clean slab (9 atoms): 18 s on 16 vCPUs (AMD EPYC).", "RPBE relaxation of whole layers, with the search for lower states, in the DFT code, 4 runs (10 to 12 atoms): 105 to 379 s each on 8 vCPUs (AMD EPYC).", "RPBE relaxation of whole layers from a shifted start, with no symmetry, in the DFT code, 4 runs (10 to 12 atoms): 101 to 188 s each on 8 vCPUs (AMD EPYC).", "r²SCAN+rVV10 single point of a clean slab, with the search for lower states, in the DFT code (9 atoms): 216 s on 16 vCPUs (AMD EPYC).", "r²SCAN+rVV10 states of a free atom in the DFT code (1 atoms): 31 s on 8 vCPUs (AMD EPYC).", "PBEsol single point of a clean slab, with the search for lower states, in the DFT code (9 atoms): 96 s on 16 vCPUs (AMD EPYC).", "PBEsol states of a free atom in the DFT code (1 atoms): 13 s on 8 vCPUs (AMD EPYC).", "rev-vdW-DF2 single point of a clean slab, with the search for lower states, in the DFT code (9 atoms): 69 s on 16 vCPUs (AMD EPYC).", "rev-vdW-DF2 states of a free atom in the DFT code (1 atoms): 30 s on 8 vCPUs (AMD EPYC).", "RPBE single point of a clean slab, with the search for lower states, in the DFT code (9 atoms): 121 s on 16 vCPUs (AMD EPYC).", "RPBE states of a free atom in the DFT code (1 atoms): 13 s on 8 vCPUs (AMD EPYC)."]}